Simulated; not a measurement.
{"subject": "Segregation of Zr to the Σ11 (332)[1-10] symmetric tilt boundary of Cu (fcc)", "series": ["Guests at the Σ11 (332)[1-10] symmetric tilt boundary of Cu (fcc), in which the guest changes", "Zr at the grain boundaries of Cu (fcc), in which the boundary changes", "Zr at the Σ11 (332)[1-10] symmetric tilt boundary of fcc metals, in which the host changes"], "method": "Plane-wave PAW r²SCAN, at a cutoff of 450 eV, with no spin–orbit coupling, zero-point energy or entropy. The periodic cell has 248 sites and one guest for every 1.20 nm² of the boundary, 10.1 Å from its images. Its size is fixed, and its second boundary, whose atoms are held, is 12.1 Å away. The learned potential PET-MAD proposed forms at the boundary from 25 starts. r²SCAN relaxed 7 of those forms, mostly the likeliest to be lowest. The perfect crystal, in a cell of 108 sites, was searched likewise. The starts had the guest both on sites and in holes, and an atom that it replaces goes to the perfect crystal. A guest beside a vacancy wasn't tried, and a large one may lie lower there. Relaxations ran to 0.015 eV/Å, looser than the program's default, on 4 k-points with a Gaussian smearing of 0.25 eV. Each energy is a single point on 21 k-points, at a smearing of 0.15 eV, with a search for lower electronic states, extrapolated to no smearing. In those the program solves a few k-points and interpolates to the rest, which isn't its default, and the search's trials take a coarser mesh. The other cells' meshes are about as dense. The other methods are such single points on r²SCAN's lowest structures, scaled to their own volume of Cu: PBEsol (360 eV, lengths × 0.9964) and RPBE (360 eV, lengths × 1.0269). Neighbours are an element's atoms up to 1.25 times as far as its nearest. A segregation energy is a form's energy less that of the guest's lowest form in the perfect crystal, so a negative one means that the boundary binds it. Whether the guest would dissolve or precipitate isn't tested.", "known_errors": "In our tests on 14 cases in metals, twice the area moved the lowest segregation energy by 0.04 eV on average (6% of the mean size, and at most 0.20 eV), and the change in the work of separation by 0.05 eV on average (5% of the mean size, and at most 0.39 eV). Harder searches on other potentials found a form over 0.05 eV lower, in the bulk or at the boundary, in none of 40 random cases, and on the faces in 1 of 40.", "lab_check": "This sort missed its lab check, of segregation energies in metals. Differences between guests' enthalpies in one metal were off by 0.43 eV, or 139% of their measured size. The median of three of our higher-energy boundaries stood for a polycrystal. Ours is the lowest site's energy at 0 K, while a measurement is made hot, and averages over many sites.", "clean_boundary": {"method": "r²SCAN", "crystal": "fcc", "sigma": 11, "disorientation_deg": 50.48, "energy_J_m2": 0.771, "excess_volume_A": 0.24, "work_of_separation_J_m2": 2.65, "roomiest_hole_radius_A": 2.02, "roomiest_hole_radius_in_the_bulk_A": 1.79, "repeat_in_coincidence_cells": 1, "found_by": "A search of 1,352 trials on interatomic potentials, ranked by the learned PET-MAD, varied the grains' slide, the boundary's number of atoms and its repeat, at the crystal's composition. r²SCAN relaxed the lowest candidates, and this is the lowest of those that ended soundly, or the simplest that ties with it."}, "in_the_perfect_crystal": [{"form": "in place of Cu", "r²SCAN": {"site_without_the_guest": {"neighbours": "12 Cu at a mean 2.53 Å", "Voronoi_volume_A3": 11.4}, "guest_to_neighbours_A": {"Cu": [2.63, 2.63, 2.63, 2.63, 2.63, 2.63, 2.63, 2.63, 2.63, 2.63, 2.63, 2.63]}, "guest_Voronoi_volume_A3": 12.9, "largest_move_of_the_host_A": 0.11, "guest_Bader_charge_e": 1.51}}], "at_the_boundary": [{"form": "in place of Cu, 1.5 Å from the plane (the roomiest site)", "such_places_per_nm2": 6.67, "r²SCAN": {"site_without_the_guest": {"neighbours": "12 Cu at a mean 2.63 Å", "Voronoi_volume_A3": 12.9}, "guest_to_neighbours_A": {"Cu": [2.61, 2.61, 2.63, 2.63, 2.68, 2.69, 2.77, 2.77, 2.81, 2.86, 2.86, 2.92, 2.96]}, "guest_Voronoi_volume_A3": 14.5, "largest_move_of_the_host_A": 0.19, "guest_Bader_charge_e": 1.57, "segregation_energy_eV": -0.85}}, {"form": "in place of Cu, 1.1 Å from the plane", "such_places_per_nm2": 6.67, "r²SCAN": {"site_without_the_guest": {"neighbours": "11 Cu at a mean 2.56 Å", "Voronoi_volume_A3": 12.4}, "guest_off_that_site_A": 0.43, "guest_to_neighbours_A": {"Cu": [2.45, 2.62, 2.63, 2.67, 2.67, 2.77, 2.8, 2.8, 2.81, 2.82, 2.89]}, "guest_Voronoi_volume_A3": 14.7, "largest_move_of_the_host_A": 0.44, "guest_Bader_charge_e": 1.6, "segregation_energy_eV": -0.71}}, {"form": "in place of Cu, 3.6 Å from the plane", "such_places_per_nm2": 6.67, "r²SCAN": {"site_without_the_guest": {"neighbours": "12 Cu at a mean 2.56 Å", "Voronoi_volume_A3": 11.9}, "guest_to_neighbours_A": {"Cu": [2.57, 2.62, 2.62, 2.63, 2.63, 2.74, 2.74, 2.77, 2.77, 2.79, 2.79, 2.87, 2.99]}, "guest_Voronoi_volume_A3": 13.9, "largest_move_of_the_host_A": 0.37, "guest_Bader_charge_e": 1.56, "segregation_energy_eV": -0.45}}, {"form": "in place of Cu, 0.7 Å from the plane", "such_places_per_nm2": 6.67, "r²SCAN": {"site_without_the_guest": {"neighbours": "12 Cu at a mean 2.55 Å", "Voronoi_volume_A3": 11.8}, "guest_to_neighbours_A": {"Cu": [2.61, 2.61, 2.63, 2.64, 2.67, 2.68, 2.68, 2.69, 2.69, 2.77, 2.77, 2.77]}, "guest_Voronoi_volume_A3": 13.9, "largest_move_of_the_host_A": 0.28, "guest_Bader_charge_e": 1.53, "segregation_energy_eV": -0.39}}, {"form": "in place of Cu, 3.3 Å from the plane", "such_places_per_nm2": 6.67, "r²SCAN": {"site_without_the_guest": {"neighbours": "12 Cu at a mean 2.54 Å", "Voronoi_volume_A3": 11.5}, "guest_to_neighbours_A": {"Cu": [2.61, 2.61, 2.62, 2.62, 2.66, 2.66, 2.67, 2.67, 2.67, 2.69, 2.72, 2.72]}, "guest_Voronoi_volume_A3": 13.3, "largest_move_of_the_host_A": 0.25, "guest_Bader_charge_e": 1.53, "segregation_energy_eV": -0.21}}, {"form": "in place of Cu, 1.4 Å from the plane", "such_places_per_nm2": 6.67, "r²SCAN": {"site_without_the_guest": {"neighbours": "12 Cu at a mean 2.54 Å", "Voronoi_volume_A3": 11.5}, "guest_to_neighbours_A": {"Cu": [2.58, 2.63, 2.64, 2.65, 2.66, 2.66, 2.67, 2.67, 2.7, 2.7, 2.89, 2.89]}, "guest_Voronoi_volume_A3": 13.8, "largest_move_of_the_host_A": 0.51, "guest_Bader_charge_e": 1.55, "segregation_energy_eV": -0.14}}, {"form": "in place of Cu, 3.0 Å from the plane (the tightest site)", "such_places_per_nm2": 6.67, "r²SCAN": {"site_without_the_guest": {"neighbours": "12 Cu at a mean 2.53 Å", "Voronoi_volume_A3": 11.4}, "guest_to_neighbours_A": {"Cu": [2.61, 2.61, 2.63, 2.63, 2.64, 2.64, 2.66, 2.66, 2.66, 2.68, 2.7, 2.7]}, "guest_Voronoi_volume_A3": 13.2, "largest_move_of_the_host_A": 0.3, "guest_Bader_charge_e": 1.52, "segregation_energy_eV": -0.07}}], "lowest_form": {"segregation_energy_eV": {"r²SCAN": -0.85, "PBEsol": -0.85, "RPBE": -0.67}, "agreement": "The methods agree on the sign. In r²SCAN, PBEsol and RPBE the boundary binds the guest. They span 0.18 eV, or 21% of the largest."}, "cohesion": {"method": "The cell is parted at the weakest cut that was found for the clean boundary (others may be as weak) by 13 Å of vacuum, with a dipole correction, and relaxed. The change in the work of separation is the guest's energy on the faces less that in its lowest form at the boundary (Rice and Wang's measure), so a positive one strengthens it and a negative one embrittles it. This is ideal brittle parting, with no plasticity, and it matters only as far as the guest gathers there. r²SCAN relaxed 3 of the potential's forms on the faces.", "lab_check": "This sort passed its lab check, of the sign of a guest's effect on cohesion in metals. Most of those measurements are loose, and the size of the change is unchecked.", "with_the_guest_in_its_lowest_form_on_or_just_under_either_face": {"form": "in place of Cu, 0.9 Å beneath the outermost plane of a face, though open to the vacuum", "r²SCAN": {"site_without_the_guest": {"neighbours": "9 Cu at a mean 2.52 Å"}, "guest_off_that_site_A": 0.51, "guest_to_neighbours_A": {"Cu": [2.62, 2.62, 2.65, 2.65, 2.67, 2.67, 2.89, 2.89, 2.93, 3.2]}, "largest_move_of_the_host_A": 0.12, "guest_Bader_charge_e": 1.48, "change_in_work_function_eV": -0.11, "segregation_energy_eV": -0.52}, "change_in_work_of_separation_eV_per_guest": {"r²SCAN": 0.33, "PBEsol": 0.38, "RPBE": 0.54}, "at_this_coverage": {"r²SCAN": {"J_m2": 0.04, "percent_of_the_clean_work": 1.7}}, "agreement": "The methods agree on the sign. In r²SCAN, PBEsol and RPBE it raises the work of separation of the boundary. They span 0.21 eV, or 39% of the largest."}, "with_the_guest_left_where_that_cut_finds_it": "the same form"}, "structure": {"about": "The lowest form at the boundary, relaxed in r²SCAN, in Å, from the guest outwards. The boundary is normal to z.", "cell": [[10.113, 0.0, 0.0], [5.057, 11.859, 0.0], [0.0, 0.0, 24.108]], "atoms": "Zr 0.00 0.00 0.00; Cu 1.32 -1.96 -1.10; Cu -1.33 -1.96 -1.10; Cu -2.62 0.18 -0.16; Cu 2.62 0.17 -0.14; Cu -1.31 0.95 2.15; Cu 1.31 0.95 2.14; Cu -1.30 2.44 -0.04; Cu 1.30 2.45 -0.04; Cu 0.00 -1.21 2.54; Cu -1.28 1.26 -2.23; Cu 1.28 1.26 -2.23; Cu 0.00 -2.82 0.76; Cu 0.00 -0.83 -2.84; Cu 0.00 3.05 1.97; Cu -2.51 -1.19 2.42; Cu 2.52 -1.19 2.42; Cu -2.53 -0.80 -2.83; Cu 2.53 -0.80 -2.83; Cu 2.53 -2.86 0.77; Cu -2.53 -2.87 0.76; Cu 0.00 3.45 -1.92; Cu 0.00 -4.08 -1.34; Cu 3.81 -1.83 -1.02; Cu -3.81 -1.84 -1.02; Cu -3.80 0.92 2.02; Cu 3.81 0.92 2.03; Cu -2.54 3.10 1.97; Cu 2.55 3.10 1.97; Cu -3.80 2.43 -0.05; Cu 3.81 2.43 -0.05; Cu 0.00 1.94 4.12; Cu 3.80 1.25 -2.22; Cu -3.80 1.26 -2.22; Cu -1.27 -0.22 4.40; Cu 1.28 -0.22 4.40; Cu -1.26 -3.49 2.78; Cu -1.26 -3.00 -3.30; Cu 1.26 -3.49 2.78; Cu 1.27 -3.00 -3.30; Cu -2.54 3.48 -1.94; Cu 2.54 3.48 -1.94; Cu 0.00 4.73 0.32; Cu 0.00 2.34 -4.17; Cu 1.26 0.23 -4.67; Cu -1.26 0.23 -4.68; Cu 2.56 -4.10 -1.33; Cu -2.56 -4.10 -1.33; Cu 5.06 0.16 -0.12; Cu -2.55 1.95 4.11; Cu 2.55 1.95 4.11; Cu -1.26 -5.02 0.72; Cu 1.26 -5.02 0.73; Cu 0.00 -2.45 4.71; Cu -2.53 4.74 0.29; Cu 2.54 4.74 0.29; Cu 2.53 2.34 -4.18; Cu -2.53 2.34 -4.18; Cu 0.00 -1.89 -5.20; Cu -1.26 4.14 3.73; Cu 1.27 4.14 3.73; Cu -5.05 -1.20 2.43; Cu -3.79 -0.22 4.35; Cu 3.79 -0.22 4.35; Cu -3.79 -2.97 -3.25; Cu 3.79 -2.97 -3.25; Cu 2.53 -2.42 4.66; Cu -2.53 -2.42 4.66; Cu -5.06 -0.80 -2.83; Cu -3.79 -3.49 2.78; Cu -5.06 -2.87 0.77; Cu -1.25 5.64 -1.62; Cu 1.25 5.64 -1.62; Cu -3.79 0.23 -4.67; Cu 3.79 0.23 -4.67; Cu -2.53 -1.88 -5.17; Cu 2.53 -1.88 -5.17; Cu -1.26 4.52 -3.85; Cu 1.26 4.52 -3.85; Cu 5.06 3.10 1.97; Cu 0.00 -5.17 -3.57; Cu -3.79 -5.04 0.73; Cu 0.00 0.82 6.32; Cu 0.00 -5.73 2.86; Cu 5.06 3.48 -1.95; Cu -5.06 -4.05 -1.33; Cu 0.00 1.27 -6.52; Cu -2.53 -5.16 -3.57; Cu 3.80 4.15 3.75; Cu 2.53 -5.16 -3.56; Cu 5.06 1.93 4.07; Cu -1.26 3.00 6.00; Cu 1.27 3.00 6.00; Cu -2.53 0.82 6.30; Cu 2.54 0.82 6.30; Cu -1.26 -1.37 6.59; Cu 1.27 -1.37 6.60; Cu -2.52 -5.73 2.87; Cu 2.53 -5.73 2.87; Cu -1.26 -4.66 4.95; Cu 1.27 -4.66 4.95; Cu 5.06 4.73 0.29; Cu 5.06 2.34 -4.17; Cu -1.26 -4.08 -5.50; Cu 1.26 -4.08 -5.50; Cu 3.79 5.66 -1.63; Cu 3.79 4.52 -3.86; Cu 1.26 3.42 -6.08; Cu -1.26 3.42 -6.08; Cu 2.53 1.27 -6.52; Cu -2.53 1.27 -6.52; Cu 1.27 -0.78 -7.11; Cu -1.26 -0.78 -7.12; Cu -5.06 -2.42 4.66; Cu -5.06 -1.88 -5.17; Cu 0.00 5.15 5.56; Cu -3.79 -1.37 6.57; Cu 3.79 -1.37 6.58; Cu 3.80 3.01 6.01; Cu -6.32 -3.49 2.78; Cu -3.79 -4.66 4.94; Cu 0.00 -3.58 6.91; Cu -3.79 -4.07 -5.48; Cu 3.79 3.42 -6.09; Cu -2.52 5.15 5.56; Cu 2.53 5.15 5.56; Cu 0.00 -3.01 -7.41; Cu -5.05 -5.15 -3.56; Cu 0.00 5.60 -5.77; Cu 3.80 -0.78 -7.11; Cu -3.79 -0.78 -7.11; Cu 5.06 0.82 6.29; Cu -6.32 -5.04 0.73; Cu -2.53 -3.56 6.89; Cu 2.53 -3.56 6.89; Cu -5.05 -5.73 2.87; Cu 5.06 1.27 -6.52; Cu 2.53 -3.01 -7.40; Cu -2.53 -3.01 -7.40; Cu -2.53 5.60 -5.78; Cu 2.52 5.60 -5.78; Cu 6.32 4.15 3.74; Cu 0.00 -0.31 8.51; Cu -1.26 1.88 8.22; Cu 1.27 1.88 8.22; Cu 6.32 5.66 -1.64; Cu 6.32 4.52 -3.86; Cu -1.26 2.29 -8.33; Cu 1.26 2.29 -8.33; Cu -2.53 -0.31 8.51; Cu 2.53 -0.31 8.51; Cu 0.00 4.08 7.91; Cu 5.06 5.15 5.57; Cu 0.00 4.51 -7.99; Cu 0.00 0.31 -9.19; Cu 6.32 3.01 6.01; Cu -1.26 -2.49 8.81; Cu -3.79 1.88 8.22; Cu 1.26 -2.49 8.81; Cu 3.80 1.88 8.22; Cu -5.05 -3.56 6.88; Cu -2.53 4.08 7.91; Cu 2.53 4.08 7.91; Cu -6.32 -4.66 4.94; Cu -6.32 -4.07 -5.48; Cu 1.27 -5.21 -7.71; Cu -1.27 -5.21 -7.71; Cu -1.26 -5.67 7.40; Cu 1.27 -5.67 7.40; Cu 6.32 3.42 -6.09; Cu 3.79 2.29 -8.33; Cu -3.79 2.29 -8.33; Cu -5.06 -3.01 -7.39; Cu 5.06 5.60 -5.78; Cu 2.53 4.51 -7.99; Cu -2.53 4.51 -7.99; Cu -2.53 0.31 -9.19; Cu 2.53 0.31 -9.19; Cu -1.26 -1.94 -9.27; Cu 1.26 -1.94 -9.27; Cu -5.06 -0.30 8.50; Cu -3.79 -2.49 8.80; Cu 3.79 -2.49 8.81; Cu -3.79 -5.21 -7.71; Cu -3.79 -5.67 7.40; Cu -3.79 -1.94 -9.27; Cu 3.79 -1.94 -9.27; Cu 5.06 4.08 7.92; Cu 0.00 -4.64 9.25; Cu 5.06 4.51 -8.00; Cu 5.06 0.31 -9.19; Cu 0.00 -4.24 -9.62; Cu -1.26 0.73 10.44; Cu 1.27 0.73 10.44; Cu 0.00 2.93 10.13; Cu 0.00 3.35 -10.10; Cu -2.53 -4.64 9.24; Cu 2.53 -4.64 9.24; Cu -2.53 -4.24 -9.62; Cu 2.53 -4.24 -9.62; Cu 0.00 -1.41 10.73; Cu -2.53 2.93 10.13; Cu 2.53 2.93 10.13; Cu -2.53 3.35 -10.10; Cu 2.53 3.35 -10.10; Cu -2.53 -1.41 10.72; Cu 2.53 -1.41 10.73; Cu -3.79 0.73 10.44; Cu 3.79 0.73 10.44; Cu -1.26 5.17 9.85; Cu 1.26 5.17 9.85; Cu -6.32 -5.21 -7.71; Cu -6.32 -5.67 7.40; Cu -1.26 -0.41 -11.33; Cu 1.26 -0.41 -11.33; Cu -5.06 -4.63 9.23; Cu -1.26 5.52 -10.04; Cu 1.26 5.52 -10.04; Cu 0.00 -2.58 -11.28; Cu -5.06 -4.24 -9.62; Cu 5.06 2.93 10.13; Cu -1.26 -3.63 11.06; Cu 1.27 -3.63 11.06; Cu 3.79 5.17 9.85; Cu 5.06 3.35 -10.10; Cu -2.53 -2.58 -11.28; Cu 2.53 -2.58 -11.28; Cu 0.00 1.69 -11.76; Cu -5.06 -1.41 10.72; Cu -3.79 -0.41 -11.33; Cu 3.79 -0.41 -11.33; Cu 3.79 5.52 -10.04; Cu -2.53 1.69 -11.76; Cu 2.53 1.69 -11.76; Cu -3.79 -3.63 11.06; Cu -5.06 -2.58 -11.28; Cu -1.26 3.99 12.01; Cu 1.26 3.99 12.01; Cu 6.32 5.17 9.85; Cu 5.06 1.69 -11.76; Cu 6.32 5.52 -10.04; Cu 0.00 -5.62 11.92; Cu 3.79 3.99 12.01; Cu -6.32 -3.63 11.06; Cu -2.53 -5.62 11.92; Cu 2.53 -5.62 11.92; Cu -5.06 -5.62 11.92; Cu 6.32 3.99 12.01"}, "run_times": ["relaxations with the learned potential PET-MAD, which propose the guest's sites, 3 runs (108 to 248 atoms): 88 to 551 s each on 16 vCPUs (AMD EPYC, Intel Xeon).", "r²SCAN relaxation, 4 runs (108 to 109 atoms): 95 to 267 s each on 8 vCPUs (AMD EPYC).", "r²SCAN single point, with a search for lower electronic states, in the DFT code, 2 runs (108 atoms): 354 to 514 s each on 16 vCPUs (AMD EPYC).", "PBEsol stresses of the perfect crystal, for its lattice, in the DFT code (1 atoms): 4 s on 16 vCPUs (AMD EPYC).", "PBEsol single point, with a search for lower electronic states, in the DFT code, 2 runs (108 atoms): 319 to 585 s each on 8 vCPUs (AMD EPYC).", "RPBE stresses of the perfect crystal, for its lattice, in the DFT code (1 atoms): 5 s on 16 vCPUs (AMD EPYC).", "RPBE single point, with a search for lower electronic states, in the DFT code, 2 runs (108 atoms): 466 to 680 s each on 8 vCPUs (AMD EPYC, Intel Xeon).", "r²SCAN relaxation, 10 runs (248 atoms): 231 to 1,458 s each on 16 vCPUs (AMD EPYC, Intel Xeon).", "r²SCAN single point, with a search for lower electronic states, in the DFT code, 8 runs (248 atoms): 997 to 2,537 s each on 32 vCPUs (AMD EPYC, Intel Xeon).", "PBEsol single point, with a search for lower electronic states, in the DFT code (248 atoms): 1,290 s on 32 vCPUs (Intel Xeon).", "PBEsol single point, with a search for lower electronic states, in the DFT code, 2 runs (248 atoms): 46 to 56 s each on one H200.", "RPBE single point, with a search for lower electronic states, in the DFT code (248 atoms): 521 s on 32 vCPUs (AMD EPYC).", "RPBE single point, with a search for lower electronic states, in the DFT code, 2 runs (248 atoms): 44 to 61 s each on one H200.", "r²SCAN relaxation (248 atoms): 18 s on one H200.", "r²SCAN relaxation, 4 runs (248 atoms): 238 to 378 s each on 32 vCPUs (AMD EPYC, Intel Xeon).", "r²SCAN single point, with a search for lower electronic states, in the DFT code (248 atoms): 106 s on one H200.", "r²SCAN single point, with a search for lower electronic states, in the DFT code, 2 runs (248 atoms): 117 to 120 s each on one H100.", "PBEsol single point, with a search for lower electronic states, in the DFT code (248 atoms): 62 s on one H100.", "RPBE single point, with a search for lower electronic states, in the DFT code (248 atoms): 70 s on one H100."]}